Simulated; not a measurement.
{"material": "C2/c Nb₂O₅(100) on Fm-3m Rb₂O(111)", "family": "junctions of semiconductors and insulators", "design": {"substrate": "Rb2O", "film": "Nb2O5", "fit": 1}, "method": "One abrupt interface between two stoichiometric slabs in vacuum, at 0 K, with the film strained to the substrate. Indices are on the axes of each space group's standard setting. Each crystal was relaxed beforehand in r²SCAN+rVV10 in VASP. The learned potential PET-MAD ranked its faces and endings, and with D3 chose the arrangement, and but for magnetic metals and some other magnets set the film's thinning and inner displacements and each slab's far face, which DFT holds as they are. r²SCAN+rVV10 in our DFT code (PAW, 480 eV, dipole correction) relaxed up to 6 Å on each side of the interface, and the same atoms of each slab alone, for up to three pairs of endings. The values are those of the pair with the highest work of separation less the cost of its two cuts, which is the potential's less what the bare slabs gain in DFT. Band edges are those of the unstrained bulk crystals in HSE06, plus any spin–orbit shift from r²SCAN in VASP, lined up by the atoms' potentials in each slab's middle, and followed to the interface along any field there.", "check_against_measurements": {"summary": "The valence offsets were compared with published measurements on 103 pairs, whatever face was measured, and the conduction offsets on 40, many of them derived from measured gaps. They were 0.91 and 0.93 eV off (root mean square). Half of the valence offsets were within 0.38 eV, but 19 missed by over 1 eV, and the worst by 3.9 eV. Sorted afterwards, those with a face that is said to be made neutral by a partly filled plane, or with a warning of a field, did no better than predicting no change, and those with a gap of over 6 eV were about 1.2 eV off. The work and the dipole are unchecked. About a fifth of the library was added after this comparison: most of its magnets, ordered alloys and semimetals, every crystal of over 24 atoms, and those with Pr, Nd or a noble gas.", "properties": {"valence offset": {"bar": "missed, with a mean error in a change of 0.92 eV, against a bar of 0.35 and 1.76 for predicting no change", "least_change_taken_as_resolved": "0.95 eV"}, "conduction offset": {"bar": "missed, with a mean error in a change of 0.70 eV, against a bar of 0.35 and 1.42 for predicting no change", "least_change_taken_as_resolved": "0.95 eV"}}}, "known_limit": "Our DFT code often warns that a k-mesh, which is shifted off Γ, lacks the crystal's symmetry. For 107 bulk crystals with that warning, the HSE06 gaps were within 0.1 eV of VASP's. Its effect on the slabs is untested.", "warnings": ["Nothing tests how far the two crystals would react in time, or whether this interface could be grown. Other faces, endings or oxygen contents can give very different values."], "caution": "Some of these results are doubtful; see the notes after them.", "substrate": {"formula": "Rb2O", "space_group": "Fm-3m", "lattice_lengths_A": [6.706, 6.706, 6.706], "face": "(111)", "cells_in_the_ending": 1, "outer_planes_before_relaxing": "Rb, O at 1.0 Å, Rb at 1.9 Å", "on_the_relaxed_bare_face": "each element's outermost atom lies at a depth of 0.0 Å for Rb and 1.1 Å for O", "hse06_gap_eV": 2.75, "r2scan_rvv10_gap_without_spin_orbit_coupling_eV": 1.77, "spin_orbit_coupling_included": true, "bare_ionisation_energy_eV": 2.36, "bare_electron_affinity_eV": -0.38}, "film": {"formula": "Nb2O5", "space_group": "C2/c", "lattice_lengths_A": [12.77, 4.868, 5.545], "face": "(100)", "cells_in_the_ending": 1, "outer_planes_before_relaxing": "O₂, Nb₂ at 0.8 Å, O₂ at 1.2 Å, O₂ at 2.5 Å", "on_the_relaxed_bare_face": "each element's outermost atom lies at a depth of 0.0 Å for O and 0.8 Å for Nb", "note": "The lattice lengths are the unstrained crystal's, and the bare levels the strained film's.", "hse06_gap_eV": 4.11, "r2scan_rvv10_gap_without_spin_orbit_coupling_eV": 3.09, "spin_orbit_coupling_included": true, "bare_ionisation_energy_eV": 8.87, "bare_electron_affinity_eV": 4.76}, "fit": "3 cells of Nb₂O₅(100) on 4 of Rb₂O(111), with [010] along [10-1], in 77.9 Å² and 186 atoms; the film is strained by −1.2% and −2.6% in the plane and +1.4% along its normal", "values": {"valence_offset_eV": -3.26, "conduction_offset_eV": -1.9, "work_of_separation_J_per_m2": 0.53, "shortest_distance_across_A": 2.82, "interface_dipole_eV": 3.24, "alignment": "staggered (type II), with the lower conduction edge in Nb₂O₅ and the higher valence edge in Rb₂O"}, "standard_errors": {}, "definitions": {"valence_offset_eV": "The film's valence edge less the substrate's.", "conduction_offset_eV": "The film's conduction edge less the substrate's.", "work_of_separation_J_per_m2": "The energy to part the interface into two relaxed slabs, with the film still strained.", "shortest_distance_across_A": "The shortest distance between an atom of the substrate and one of the film.", "interface_dipole_eV": "How far joining raises the film's levels against the substrate's, from where a common vacuum level puts them."}, "search": ["the learned potential PET-MAD, with D3's dispersion, relaxed 32 placings, and has a work of separation of 0.88 J/m² for this one", "Rb₂O ends, before relaxing and in one cell of its face, in Rb, O at 1.0 Å, Rb at 1.9 Å", "Nb₂O₅ ends, before relaxing and in one cell of its face, in O₂, Nb₂ at 0.8 Å, O₂ at 1.2 Å, O₂ at 2.5 Å"], "other_endings": [], "bonding": "shortest distance across 2.82 Å (O–Rb, the film's atom first); contacts within 1.17 times their covalent radii and 0.7 Å of both atoms' shortest: O–Rb 7.7 per nm² at 2.82–3.11 Å", "structure": {"cell_A": [[4.742, 0.0, 0.0], [0.0, 16.426, 0.0], [0.0, 0.0, 51.84]], "symbols": "Rb O Rb Rb O Rb Rb O Rb Rb O Rb Rb O Rb Rb O Rb Rb O Rb Rb O Rb Rb O Rb Rb O Rb Rb O Rb Rb O Rb Rb O Rb Rb O Rb Rb O Rb Rb O Rb Rb O Rb Rb O Rb Rb O Rb Rb O Rb O O Nb Nb O O O O O O Nb Nb O O O O Nb Nb O O O O O O Nb Nb O O O O Nb Nb O O O O O O Nb Nb O O O O Nb Nb O O O O O O Nb Nb O O O O Nb Nb O O O O O O Nb Nb O O O O Nb Nb O O O O O O Nb Nb O O O O Nb Nb O O O O O O Nb Nb O O O O Nb Nb O O O O O O Nb Nb O O O O Nb Nb O O O O O O Nb Nb O O", "substrate_atoms": 60, "positions_from_the_learned_potential_A": [[2.38, 1.36, 6.77], [4.74, 2.74, 7.94], [0.0, 16.42, 8.89], [0.0, 2.74, 10.86], [0.0, 0.0, 11.84], [2.37, 1.37, 12.8], [0.0, 0.0, 14.74], [2.37, 1.37, 15.71], [0.0, 2.74, 16.68], [2.37, 1.37, 18.61], [0.0, 2.74, 19.58], [0.12, 0.11, 20.73], [0.36, 2.9, 22.96], [0.39, 16.4, 23.5], [2.83, 1.08, 24.75], [0.01, 5.47, 6.77], [2.36, 6.84, 7.94], [2.37, 4.1, 8.89], [2.37, 6.84, 10.86], [2.37, 4.11, 11.84], [0.0, 5.48, 12.8], [2.37, 4.11, 14.74], [0.0, 5.48, 15.71], [2.37, 6.84, 16.68], [0.0, 5.48, 18.61], [2.37, 6.84, 19.58], [2.52, 4.03, 20.63], [2.13, 6.72, 22.56], [2.75, 4.18, 23.33], [4.08, 5.8, 25.14], [2.38, 9.58, 6.77], [4.74, 10.95, 7.94], [0.0, 8.21, 8.89], [0.0, 10.95, 10.86], [0.0, 8.21, 11.84], [2.37, 9.58, 12.8], [0.0, 8.21, 14.74], [2.37, 9.58, 15.71], [0.0, 10.95, 16.68], [2.37, 9.58, 18.61], [0.0, 10.95, 19.58], [4.62, 8.31, 20.72], [4.39, 11.1, 22.93], [4.35, 8.2, 23.5], [1.92, 9.32, 24.75], [0.01, 13.68, 6.77], [2.36, 15.06, 7.94], [2.37, 12.32, 8.89], [2.37, 15.06, 10.86], [2.37, 12.32, 11.84], [0.0, 13.69, 12.8], [2.37, 12.32, 14.74], [0.0, 13.69, 15.71], [2.37, 15.06, 16.68], [0.0, 13.69, 18.61], [2.37, 15.06, 19.58], [2.23, 12.25, 20.61], [2.62, 14.93, 22.55], [1.99, 12.38, 23.32], [0.64, 14.01, 25.13], [2.53, 10.79, 45.07], [2.19, 13.53, 45.07], [3.4, 12.24, 44.2], [1.31, 14.98, 44.2], [4.53, 13.9, 44.17], [0.19, 11.16, 44.17], [1.92, 14.88, 42.42], [2.8, 12.14, 42.42], [0.28, 12.97, 41.09], [4.45, 10.23, 41.09], [1.23, 14.45, 40.69], [3.49, 11.71, 40.69], [2.01, 10.81, 39.83], [2.71, 13.54, 39.83], [0.34, 14.59, 38.76], [4.38, 11.85, 38.76], [1.11, 10.95, 37.9], [3.62, 13.69, 37.9], [2.1, 12.4, 37.51], [2.62, 15.14, 37.51], [4.31, 13.24, 36.17], [0.41, 10.5, 36.17], [2.63, 11.35, 34.83], [2.1, 14.09, 34.83], [3.61, 12.81, 34.44], [1.11, 15.54, 34.44], [4.38, 14.65, 33.58], [0.34, 11.91, 33.58], [2.71, 12.94, 32.49], [2.0, 15.67, 32.49], [3.51, 14.79, 31.69], [1.21, 12.06, 31.69], [4.45, 10.78, 31.22], [0.27, 13.52, 31.22], [1.94, 11.62, 29.92], [2.77, 14.36, 29.91], [0.16, 15.39, 28.12], [4.55, 12.67, 28.16], [1.32, 11.49, 28.19], [3.37, 14.23, 28.18], [2.18, 13.0, 27.25], [2.56, 10.27, 27.28], [2.53, 5.32, 45.07], [2.19, 8.06, 45.07], [3.4, 6.77, 44.2], [1.31, 9.51, 44.2], [4.53, 8.42, 44.17], [0.19, 5.68, 44.17], [1.92, 9.4, 42.42], [2.8, 6.67, 42.42], [0.28, 7.5, 41.09], [4.45, 4.76, 41.09], [1.23, 8.97, 40.69], [3.49, 6.23, 40.69], [2.01, 5.33, 39.83], [2.71, 8.07, 39.83], [0.34, 9.11, 38.76], [4.38, 6.37, 38.76], [1.11, 5.48, 37.9], [3.62, 8.21, 37.9], [2.1, 6.93, 37.51], [2.62, 9.66, 37.51], [4.31, 7.77, 36.17], [0.41, 5.03, 36.17], [2.63, 5.87, 34.83], [2.1, 8.61, 34.83], [3.61, 7.33, 34.44], [1.11, 10.07, 34.44], [4.38, 9.17, 33.58], [0.34, 6.43, 33.58], [2.72, 7.46, 32.49], [2.01, 10.2, 32.48], [3.51, 9.32, 31.69], [1.22, 6.58, 31.69], [4.46, 5.31, 31.22], [0.28, 8.05, 31.23], [1.95, 6.15, 29.91], [2.79, 8.87, 29.91], [0.19, 9.91, 28.19], [4.56, 7.17, 28.13], [1.35, 6.02, 28.18], [3.41, 8.75, 28.18], [2.2, 7.52, 27.21], [2.54, 4.79, 27.25], [2.53, 16.27, 45.07], [2.19, 2.58, 45.07], [3.4, 1.29, 44.2], [1.31, 4.03, 44.2], [4.53, 2.94, 44.17], [0.19, 0.21, 44.17], [1.92, 3.93, 42.42], [2.8, 1.19, 42.42], [0.28, 2.02, 41.09], [4.45, 15.71, 41.09], [1.23, 3.5, 40.69], [3.49, 0.76, 40.69], [2.01, 16.28, 39.83], [2.71, 2.59, 39.83], [0.34, 3.64, 38.76], [4.38, 0.9, 38.76], [1.11, 0.0, 37.9], [3.62, 2.74, 37.9], [2.1, 1.45, 37.51], [2.62, 4.19, 37.51], [4.31, 2.29, 36.17], [0.41, 15.98, 36.17], [2.63, 0.4, 34.83], [2.1, 3.14, 34.83], [3.61, 1.85, 34.44], [1.11, 4.59, 34.44], [4.38, 3.7, 33.58], [0.34, 0.95, 33.58], [2.72, 1.99, 32.49], [2.01, 4.73, 32.49], [3.51, 3.84, 31.69], [1.22, 1.1, 31.69], [4.45, 16.26, 31.22], [0.27, 2.57, 31.23], [1.93, 0.65, 29.91], [2.78, 3.41, 29.92], [0.17, 4.45, 28.16], [4.53, 1.7, 28.19], [1.31, 0.54, 28.18], [3.4, 3.28, 28.19], [2.17, 2.05, 27.27], [2.52, 15.74, 27.21]], "relaxed_positions_A": [[2.38, 1.36, 6.77], [4.74, 2.74, 7.94], [0.0, 16.42, 8.89], [0.0, 2.74, 10.86], [0.0, 0.0, 11.84], [2.37, 1.37, 12.8], [0.0, 0.0, 14.74], [2.37, 1.37, 15.71], [0.0, 2.74, 16.68], [2.37, 1.37, 18.61], [0.0, 2.74, 19.58], [0.1, 0.08, 20.67], [0.32, 2.85, 22.81], [0.36, 16.4, 23.45], [2.78, 1.15, 24.67], [0.01, 5.47, 6.77], [2.36, 6.84, 7.94], [2.37, 4.1, 8.89], [2.37, 6.84, 10.86], [2.37, 4.11, 11.84], [0.0, 5.48, 12.8], [2.37, 4.11, 14.74], [0.0, 5.48, 15.71], [2.37, 6.84, 16.68], [0.0, 5.48, 18.61], [2.37, 6.84, 19.58], [2.49, 4.05, 20.58], [2.13, 6.73, 22.52], [2.71, 4.14, 23.32], [4.16, 5.76, 25.02], [2.38, 9.58, 6.77], [4.74, 10.95, 7.94], [0.0, 8.21, 8.89], [0.0, 10.95, 10.86], [0.0, 8.21, 11.84], [2.37, 9.58, 12.8], [0.0, 8.21, 14.74], [2.37, 9.58, 15.71], [0.0, 10.95, 16.68], [2.37, 9.58, 18.61], [0.0, 10.95, 19.58], [4.64, 8.28, 20.66], [4.43, 11.06, 22.79], [4.38, 8.19, 23.45], [1.97, 9.38, 24.66], [0.01, 13.68, 6.77], [2.36, 15.06, 7.94], [2.37, 12.32, 8.89], [2.37, 15.06, 10.86], [2.37, 12.32, 11.84], [0.0, 13.69, 12.8], [2.37, 12.32, 14.74], [0.0, 13.69, 15.71], [2.37, 15.06, 16.68], [0.0, 13.69, 18.61], [2.37, 15.06, 19.58], [2.25, 12.26, 20.57], [2.61, 14.94, 22.52], [2.03, 12.34, 23.32], [0.57, 13.96, 25.01], [2.53, 10.81, 45.06], [2.19, 13.54, 45.07], [3.4, 12.26, 44.2], [1.31, 14.99, 44.2], [4.52, 13.91, 44.17], [0.19, 11.17, 44.17], [1.92, 14.89, 42.42], [2.8, 12.15, 42.42], [0.27, 12.99, 41.09], [4.44, 10.25, 41.09], [1.23, 14.46, 40.68], [3.49, 11.72, 40.68], [2.01, 10.82, 39.83], [2.71, 13.56, 39.83], [0.34, 14.6, 38.76], [4.38, 11.86, 38.76], [1.11, 10.96, 37.89], [3.62, 13.7, 37.89], [2.1, 12.42, 37.51], [2.62, 15.15, 37.51], [4.31, 13.25, 36.17], [0.41, 10.52, 36.17], [2.63, 11.36, 34.83], [2.1, 14.1, 34.83], [3.61, 12.82, 34.44], [1.11, 15.55, 34.44], [4.38, 14.66, 33.57], [0.34, 11.92, 33.58], [2.71, 12.93, 32.5], [2.01, 15.67, 32.5], [3.49, 14.75, 31.66], [1.22, 12.01, 31.66], [4.46, 10.76, 31.24], [0.26, 13.5, 31.24], [1.94, 11.64, 29.89], [2.76, 14.38, 29.89], [0.16, 15.41, 28.12], [4.54, 12.69, 28.13], [1.32, 11.49, 28.14], [3.37, 14.23, 28.14], [2.15, 13.06, 27.23], [2.57, 10.32, 27.25], [2.53, 5.33, 45.06], [2.19, 8.07, 45.07], [3.4, 6.78, 44.2], [1.31, 9.52, 44.2], [4.52, 8.43, 44.17], [0.19, 5.7, 44.17], [1.92, 9.41, 42.42], [2.8, 6.68, 42.42], [0.27, 7.51, 41.09], [4.44, 4.77, 41.09], [1.23, 8.99, 40.68], [3.49, 6.25, 40.68], [2.01, 5.35, 39.83], [2.71, 8.08, 39.83], [0.34, 9.13, 38.76], [4.38, 6.39, 38.76], [1.11, 5.49, 37.89], [3.62, 8.23, 37.89], [2.1, 6.94, 37.51], [2.62, 9.68, 37.51], [4.31, 7.78, 36.17], [0.41, 5.04, 36.17], [2.63, 5.89, 34.83], [2.1, 8.63, 34.83], [3.61, 7.34, 34.44], [1.11, 10.08, 34.44], [4.38, 9.18, 33.57], [0.34, 6.44, 33.58], [2.71, 7.46, 32.5], [2.01, 10.19, 32.5], [3.49, 9.27, 31.65], [1.23, 6.54, 31.66], [4.46, 5.29, 31.24], [0.26, 8.03, 31.24], [1.96, 6.17, 29.89], [2.79, 8.89, 29.88], [0.19, 9.93, 28.14], [4.57, 7.2, 28.12], [1.35, 6.02, 28.14], [3.41, 8.75, 28.13], [2.19, 7.57, 27.18], [2.57, 4.84, 27.23], [2.53, 16.28, 45.06], [2.19, 2.59, 45.07], [3.4, 1.31, 44.2], [1.31, 4.04, 44.2], [4.52, 2.96, 44.17], [0.19, 0.22, 44.17], [1.92, 3.94, 42.42], [2.8, 1.2, 42.42], [0.27, 2.03, 41.09], [4.44, 15.72, 41.09], [1.23, 3.51, 40.68], [3.49, 0.77, 40.68], [2.01, 16.3, 39.83], [2.71, 2.6, 39.83], [0.34, 3.65, 38.76], [4.38, 0.91, 38.76], [1.11, 0.01, 37.89], [3.62, 2.75, 37.89], [2.1, 1.46, 37.51], [2.62, 4.2, 37.51], [4.31, 2.3, 36.17], [0.41, 15.99, 36.17], [2.63, 0.41, 34.83], [2.1, 3.15, 34.83], [3.61, 1.87, 34.44], [1.11, 4.6, 34.44], [4.38, 3.71, 33.57], [0.34, 0.97, 33.58], [2.71, 1.98, 32.5], [2.01, 4.72, 32.5], [3.5, 3.8, 31.66], [1.23, 1.06, 31.65], [4.46, 16.24, 31.24], [0.26, 2.55, 31.24], [1.93, 0.68, 29.88], [2.78, 3.43, 29.88], [0.19, 4.47, 28.13], [4.54, 1.72, 28.14], [1.31, 0.54, 28.13], [3.4, 3.28, 28.14], [2.15, 2.11, 27.25], [2.53, 15.78, 27.18]], "largest_force_eV_per_A": 0.042}, "notes_on_the_results": {"warnings": ["Alone, the slab of Rb₂O has states deep in its gap, as a face that isn't fully reconstructed does. Its bare levels, the dipole and the work may therefore be far from a real surface's, and so may the line-up where the crystals hardly bond.", "The slab of Nb₂O₅ carries a field, by which its levels are put 0.22 eV lower at the interface than in its middle. The values are less sure for that.", "The joined cell has next to no gap in r²SCAN, so the offsets depend on how the states there are filled."]}, "run_times": ["structure search with the learned potential PET-MAD and D3 (186 atoms): 536 s on 16 vCPUs (AMD EPYC).", "r²SCAN+rVV10 potentials and edges of a bulk crystal in our DFT code, 2 runs (3 to 14 atoms): 8 to 9 s each on 16 vCPUs (Intel Xeon).", "HSE06 band edges of a bulk crystal in our DFT code, 2 runs (3 to 14 atoms): 5 to 19 s each on 16 vCPUs (AMD EPYC, Intel Xeon).", "r²SCAN+rVV10 relaxation of a slab in our DFT code, 3 runs (60 to 186 atoms): 61 to 1,211 s each on 16 vCPUs (AMD EPYC, Intel Xeon).", "r²SCAN+rVV10 single point of a slab in our DFT code, 3 runs (60 to 186 atoms): 24 to 400 s each on 16 vCPUs (AMD EPYC)."]}